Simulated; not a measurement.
{"formula": "Ra2SbI", "space_group": "R-3m", "property": "orbital make-up of the electronic states", "method": {"name": "r²SCAN+rVV10, with Löwdin's projections of the states", "program": "our DFT code", "known_error": "In our tests on 61 crystals, our DFT code and VASP agreed within 0.05 eV on a centre and 1 point on a share nine times in ten, but another choice of orbitals often changes a share by 10 to 60% of itself, and typically moves a centre by 0.1 eV, or by 0.3 for an early metal's d and 0.7 for a metal's p."}, "notes": ["Our DFT code projects the states on free atoms' orbitals, made orthogonal by Löwdin's method, and our own script averages over energy, so counts and shares are approximate.", "A shell's centre is the mean energy of the middle 80% of its filled states, over all its element's atoms, and its marks are the means around their 10% and 90% points. Its count includes its share of the bonds, so a formally empty shell has one too.", "Energies are from the valence-band top, and states are counted down to −17 eV. A shell may have gaps between its marks, so its centre is a mean and needn't be a level. Weight in a distant band can pull a mark far out, and the centre too.", "The shares of the highest filled and the lowest empty state are means over any states that are degenerate with them. Those within 0.3 eV can differ, since a flatter band nearby can outweigh that state.", "The rest of the states lies in shells that aren't named, such as most elements' outer s, or in no orbital, as between the atoms. Most metals' empty p shells aren't projected on, so their neighbours' counts and shares take in part of that weight.", "The empty d shell of Ra is projected on for the shares, and not for the counts.", "The d shell of Ra is wide enough to take in part of the neighbours' states, so its weight in the filled states can be too high.", "These states are calculated without spin–orbit coupling, which would split I 5p and Sb 5p.", "The remaining notes are on the crystal's structure and ground state.", "Nearly all the compounds of Ra from which the hull is built are copies of like elements' compounds, so a missing competing phase is likelier than usual.", "The gap in r²SCAN+rVV10 is typically 20 to 30% too narrow, by our tests.", "With spin–orbit coupling a gap in r²SCAN+rVV10 is usually too narrow, so it needn't be nearer the real one than the gap without."], "values": {"filled_shells": {"Sb 5s": {"electrons_per_atom": 1.8, "centre_eV": -7.16, "lower_mark_eV": -8.2, "upper_mark_eV": -7.1}, "Sb 5p": {"electrons_per_atom": 5.0, "centre_eV": -0.38, "lower_mark_eV": -1.2, "upper_mark_eV": -0.1}, "I 5p": {"electrons_per_atom": 5.8, "centre_eV": -3.66, "lower_mark_eV": -3.9, "upper_mark_eV": -3.5}}, "shares_within_0.3_eV_of_the_valence_band_top_percent": {"Sb 5p": 69, "Ra 6d": 25, "I 5p": 1, "the rest": 4}, "shares_within_0.3_eV_of_the_conduction_band_bottom_percent": {"Ra 6d": 93, "Sb 5p": 2, "I 5p": 1, "the rest": 4}, "shares_of_the_highest_filled_state_percent": {"Sb 5p": 72, "Ra 6d": 22, "I 5p": 2, "the rest": 3}, "shares_of_the_lowest_empty_state_percent": {"Ra 6d": 96, "the rest": 4}}, "structure": {"cell": {"a": 5.201, "c": 25.227}, "sites": [["Ra", "6c", 0, 0, 0.2604], ["Sb", "3a", 0, 0, 0], ["I", "3b", 0, 0, 0.5]], "relaxed_in": "r²SCAN+rVV10", "starting_structure": "a guess, made by putting other elements into another crystal's structure, with its cell estimated from like compounds, by learned potentials and a fit to DFT's volumes"}, "ground_state": {"method": "r²SCAN+rVV10", "program": "our DFT code", "energy_above_hull_meV_per_atom": 0, "magnetic_order": "none"}, "run_times": {"this_property": ["Our DFT code, r²SCAN+rVV10 single point with density of states, 2 runs (4 atoms, 6×6×6 k-mesh, 13×13×13 k-mesh for the density of states): 26 to 31 s each on 16 vCPUs (Intel Xeon).", "Of these, the runs added for the analysis of the shells (methods run: r²SCAN+rVV10) used 8.3 vCPU-minutes.", "Of these, the runs added for the analysis of the band edges (methods run: r²SCAN+rVV10) used 6.9 vCPU-minutes.", "A calculation may also rest on runs that weren't added for it."]}}